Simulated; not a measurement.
{"formula": "Ra2YBiO6", "space_group": "Fm-3m", "property": "band gap", "method": {"name": "HSE06, without phonons or spin–orbit coupling, but for the values that name the coupling", "program": "dft", "known_error": "In our tests on 150 semiconductors to which it gave 1 to 4 eV, HSE06 missed the measured gap by 0.3 eV on average, and was up to about 1 eV too narrow in ionic ones."}, "notes": ["The change that spin–orbit coupling makes to the gap is from HSE06 made self-consistent with it.", "The remaining notes are on the crystal's structure and ground state.", "Nearly all the compounds of Ra from which the hull is built are copies of like elements' compounds, so a missing competing phase is likelier than usual."], "values": {"band_gap_eV": 3.58, "gap_type": "direct", "valence_top_at": "Γ", "conduction_bottom_at": "Γ", "least_direct_gap_eV": 3.58, "band_gap_with_spin_orbit_eV": 3.61, "least_direct_gap_with_spin_orbit_eV": 3.61}, "structure": {"cell": {"a": 8.685}, "sites": [["Ra", "8c", 0.25, 0.25, 0.25], ["Y", "4a", 0, 0, 0], ["Bi", "4b", 0.5, 0.5, 0.5], ["O", "24e", 0.2574, 0, 0]], "relaxed_in": "r²SCAN", "starting_structure": "a guess, made by putting other elements into another crystal's structure, with its cell estimated from like compounds, by learned potentials and a fit to DFT's volumes"}, "ground_state": {"method": "r²SCAN", "program": "dft", "energy_above_hull_meV_per_atom": 0, "band_gap_eV": 2.58, "band_gap_with_spin_orbit_eV": 2.62, "magnetic_order": "none"}, "notes_on_the_results": {"notes": ["The remaining notes are on the crystal's structure and ground state.", "The crystal's relaxation began in space group R-3 with 10 atoms in the primitive cell, and ended within 0.03 Å of the higher symmetry of space group Fm-3m."]}, "run_times": {"this_property": ["HSE06 single point, 2 runs (10 atoms): 12 s (3×3×3 k-mesh) and 15 s (4×4×4 k-mesh) on 16 vCPUs (Intel Xeon).", "HSE06+SOC single point (10 atoms, 3×3×3 k-mesh): 80 s on 16 vCPUs (AMD EPYC).", "Together these used 29 vCPU-minutes."]}}